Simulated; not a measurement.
{"series": "Tensile strength of grain boundaries of Ag (fcc) with Ga", "what_changes": "the boundary, and with it the coverage", "about": "These values are gathered from the members' own records, and the series may have further members that aren't given here. A pair of members is compared in the methods that have both. The methods disagree on it if two put it in opposite orders, each by more than any stated margin, and it's otherwise too close to tell if one is within that margin. Signs are counted likewise. A percentage is null where the mean size is within the margin. Agreement between methods doesn't show that they're right.", "quantities": [{"quantity": "the ideal tensile strength, in GPa", "methods_and_checks": ["Plane-wave PAW DFT in VASP 6.6.1 (our patched build, which its runs name), at 0 K, without vibrations or spin–orbit coupling. A periodic bicrystal is stretched along its boundaries' normal, with its width held at the bulk's and no shear strain, and its atoms are relaxed at each step. The strength is the highest normal stress on that path. r²SCAN, PBEsol and RPBE each have a path of their own, on their own lattice and with their own random shaking. The cell is too small for a crack or a dislocation to start locally, so this is an ideal strength, far above a real one. In our tests, other shaking and a finer k-mesh changed 15 strengths of six boundaries by a median 2%, but one by over 10% (Cu with Bi), and moved Cu's stresses before the peak by up to 9% of its strength, and Al's by about 5%. Merely rerunning an Ir boundary that rearranges changed its strength by up to 12%. Doubling the cell's narrow side lowered the strength of Mo's Σ5 (310) by 11%, and made the Σ3 (111) of Mo and W give way sooner too, but didn't change that of NiAl's Σ5 (310). A second code, our DFT code, with the unstretched cell's height and shear relaxed, gave seven r²SCAN strengths from 5% lower to 0.5% higher. This sort passed its lab check, of the sign of a guest's effect in metals, but with no margin. By the median of two or three boundaries, r²SCAN had the right sign for 36 of 37 pairs of guest and metal that mechanical tests find embrittled, and for 4 of 6 that they find strengthened. Three of those six changes are within 2% of zero, and it wrongly has Th weaken Ir by about 30%. Two more pairs had too few values. Most of the measurements are loose, and the strengths' sizes are unchecked."], "members": [{"member": "Σ5 (310)[001] symmetric tilt boundary, at 3.8 atoms per nm²", "r²SCAN": 9.9, "PBEsol": 11.4, "RPBE": 6.5}, {"member": "Σ9 (221)[1-10] symmetric tilt boundary, at 2.0 atoms per nm²", "note": "At its highest point in PBEsol the fixed cell also bears a shear stress, of up to 5% of its strength, so grains that were free to slide might give another value. In r²SCAN and PBEsol, the boundary with Ga gave way in part before its highest stress, so that is a rearranged structure's, and may depend much on the steps and the shaking. In r²SCAN and PBEsol, the clean boundary gave way in part before its highest stress, so that is a rearranged structure's, and may depend much on the steps and the shaking.", "r²SCAN": 8.6, "PBEsol": 9.1, "RPBE": 5.3}], "agreement": {"margin": 0.6, "all methods": {"on_each_member's_sign": {"agree": 2, "disagree": 0}, "on_each_pair's_order": {"agree": 1, "disagree": 0}}, "PBEsol against r²SCAN": {"on_each_member's_sign": {"agree": 2, "disagree": 0}, "on_each_pair's_order": {"agree": 1, "disagree": 0}, "mean_difference": 1.0, "mean_absolute_difference_as_percent_of_the_mean_size": 10.8, "mean_absolute_difference_in_changes_between_members_as_percent_of_their_mean_size": 76.9}, "RPBE against r²SCAN": {"on_each_member's_sign": {"agree": 2, "disagree": 0}, "on_each_pair's_order": {"agree": 1, "disagree": 0}, "mean_difference": -3.35, "mean_absolute_difference_as_percent_of_the_mean_size": 36.2, "mean_absolute_difference_in_changes_between_members_as_percent_of_their_mean_size": 7.7}}}, {"quantity": "its change from that of the clean boundary, in per cent", "methods_and_checks": ["Plane-wave PAW DFT in VASP 6.6.1 (our patched build, which its runs name), at 0 K, without vibrations or spin–orbit coupling. A periodic bicrystal is stretched along its boundaries' normal, with its width held at the bulk's and no shear strain, and its atoms are relaxed at each step. The strength is the highest normal stress on that path. r²SCAN, PBEsol and RPBE each have a path of their own, on their own lattice and with their own random shaking. The cell is too small for a crack or a dislocation to start locally, so this is an ideal strength, far above a real one. In our tests, other shaking and a finer k-mesh changed 15 strengths of six boundaries by a median 2%, but one by over 10% (Cu with Bi), and moved Cu's stresses before the peak by up to 9% of its strength, and Al's by about 5%. Merely rerunning an Ir boundary that rearranges changed its strength by up to 12%. Doubling the cell's narrow side lowered the strength of Mo's Σ5 (310) by 11%, and made the Σ3 (111) of Mo and W give way sooner too, but didn't change that of NiAl's Σ5 (310). A second code, our DFT code, with the unstretched cell's height and shear relaxed, gave seven r²SCAN strengths from 5% lower to 0.5% higher. This sort passed its lab check, of the sign of a guest's effect in metals, but with no margin. By the median of two or three boundaries, r²SCAN had the right sign for 36 of 37 pairs of guest and metal that mechanical tests find embrittled, and for 4 of 6 that they find strengthened. Three of those six changes are within 2% of zero, and it wrongly has Th weaken Ir by about 30%. Two more pairs had too few values. Most of the measurements are loose, and the strengths' sizes are unchecked."], "members": [{"member": "Σ5 (310)[001] symmetric tilt boundary, at 3.8 atoms per nm²", "r²SCAN": 5.2, "PBEsol": 2.1, "RPBE": 7.8}, {"member": "Σ9 (221)[1-10] symmetric tilt boundary, at 2.0 atoms per nm²", "note": "At its highest point in PBEsol the fixed cell also bears a shear stress, of up to 5% of its strength, so grains that were free to slide might give another value. In r²SCAN and PBEsol, the boundary with Ga gave way in part before its highest stress, so that is a rearranged structure's, and may depend much on the steps and the shaking. In r²SCAN and PBEsol, the clean boundary gave way in part before its highest stress, so that is a rearranged structure's, and may depend much on the steps and the shaking.", "r²SCAN": -1.7, "PBEsol": -6.8, "RPBE": -5.2}], "agreement": {"margin": 10.0, "all methods": {"on_each_member's_sign": {"agree": 0, "disagree": 0, "too_close_to_tell": 2}, "on_each_pair's_order": {"agree": 0, "disagree": 0, "too_close_to_tell": 1}}, "PBEsol against r²SCAN": {"on_each_member's_sign": {"agree": 0, "disagree": 0, "too_close_to_tell": 2}, "on_each_pair's_order": {"agree": 0, "disagree": 0, "too_close_to_tell": 1}, "mean_difference": -4.1, "mean_absolute_difference_as_percent_of_the_mean_size": null, "mean_absolute_difference_in_changes_between_members_as_percent_of_their_mean_size": null}, "RPBE against r²SCAN": {"on_each_member's_sign": {"agree": 0, "disagree": 0, "too_close_to_tell": 2}, "on_each_pair's_order": {"agree": 0, "disagree": 0, "too_close_to_tell": 1}, "mean_difference": -0.45, "mean_absolute_difference_as_percent_of_the_mean_size": null, "mean_absolute_difference_in_changes_between_members_as_percent_of_their_mean_size": null}}}]}